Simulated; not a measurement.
{"property": "energy of slip along a plane", "host": "TiSi2", "host_structure": "C54", "slip": "slip by 1/2[1 -1 0] on (0 0 1)", "series": ["The slip by 1/2[1 -1 0] on (0 0 1) in C54 crystals", "Slip in C54 TiSi2"], "definition": "It's the generalised stacking-fault energy: the excess over the perfect crystal, for each unit of area, as the crystal above a plane slips on that below. Its highest value is the unstable fault energy, and isn't a dislocation's Peierls barrier. On the straight path the atoms and the cell relax only along the normal. Its second half mirrors its first. On the free path they also relax sideways, at right angles to the vector. No atom relaxes along the vector, and the plane keeps its smallest cell, so a lower route may exist. This slip was chosen for its wide gap and short vector, and needn't be one that the crystal uses. Where the plane has unlike gaps between its layers of atoms, the curve is for one of them, which the structure shows.", "method": "r²SCAN, with plane waves and PAW, in a leaning periodic cell of 30 atoms with no vacuum, and one slip plane in its 21 Å. The learned potential PET-MAD mapped 187 shifts, up to 1.7 Å to either side of the straight path. Its lowest route gave the free path's starts. The plane waves faded out smoothly about a cutoff of 360 eV, with Gaussian smearing of 0.2 eV, and energies are taken to zero width. It was relaxed on 7×7×2 k-points, and its energy is on 12×12×2. The DFT code's search for lower electronic states ran on each final structure, and included magnetic ones. PBEsol, RPBE and LDA repeated the highest points as single points on r²SCAN's structures, at 330, 330 and 330 eV. The structures were scaled by 0.996 for PBEsol, 1.011 for RPBE and 0.989 for LDA, which brings the pure host to that functional's own volume. There is no spin–orbit coupling, and no vibration or temperature. Neighbours are listed out to 3.07 Å, or to 1.22 times the nearest one's distance if that is more.", "known_errors": "The energy of slip hasn't been checked against measurements. Cells half as long again moved six curves' tops by 0.3% on average. A search on a wider grid, with about four times the points, found no lower unbroken path for any of 20 curves drawn at random.", "geometry_r2SCAN": {"vector_in_the_printed_cells_ang": [-4.758, 0.0, 0.0], "its_length_ang": 4.758, "gap_between_the_atomic_planes_ang": 2.131}, "straight_path": {"highest_energy_mJ_per_m2": {"r2SCAN": 1458, "PBEsol": 1456, "RPBE": 1313, "LDA": 1491}, "agreement": "The methods agree on the sign. They span 178, or 12% of their mean size.", "its_share_of_the_vector": 0.25, "steepest_slope_r2SCAN_GPa": 19.42, "curve_r2SCAN": {"share_of_the_vector": [0.062, 0.125, 0.188, 0.25, 0.312, 0.375, 0.438, 0.5], "energy_mJ_per_m2": [260, 812, 1283, 1458, 1323, 929, 462, 242], "restoring_stress_GPa": [15.91, 18.76, 11.42, 0.46, -9.5, -15.95, -13.48, 0.0], "expansion_along_the_normal_ang": [0.04, 0.12, 0.21, 0.25, 0.24, 0.18, 0.12, 0.08], "shortest_distance_across_the_plane_ang": ["Si–Si 2.40", "Si–Si 2.36", "Si–Si 2.37", "Si–Si 2.39", "Si–Si 2.39", "Si–Si 2.39", "Si–Si 2.44", "Ti–Si 2.55"]}, "at_the_highest_point_r2SCAN": {"on_the_coarser_mesh_mJ_per_m2": 1443, "nearest_inequivalent_atoms": [{"element": "Ti", "height_ang": -3.3, "neighbours_ang": "1 Si at 2.450, 1 Si at 2.556, 1 Si at 2.562, 1 Si at 2.584, 4 Si at 2.738, 2 Si at 2.777", "bader_charge_e": 1.24}, {"element": "Si", "height_ang": -3.28, "neighbours_ang": "2 Si at 2.542, 1 Ti at 2.566, 1 Ti at 2.594, 1 Si at 2.674, 2 Ti at 2.738, 1 Ti at 2.777, 2 Si at 2.790", "bader_charge_e": -0.57}, {"element": "Si", "height_ang": -1.28, "neighbours_ang": "1 Si at 2.428, 1 Ti at 2.450, 1 Ti at 2.499, 1 Si at 2.678, 2 Ti at 2.744, 1 Ti at 2.784, 2 Si at 2.795", "bader_charge_e": -0.79}, {"element": "Si", "height_ang": -1.12, "neighbours_ang": "1 Si at 2.390, 1 Si at 2.541, 1 Ti at 2.584, 1 Si at 2.678, 2 Ti at 2.738, 1 Ti at 2.777, 2 Si at 2.795", "bader_charge_e": -0.53}, {"element": "Ti", "height_ang": -1.09, "neighbours_ang": "1 Si at 2.499, 1 Si at 2.594, 1 Si at 2.616, 2 Si at 2.738, 2 Si at 2.744, 1 Si at 2.777, 1 Si at 2.784, 1 Ti at 3.030", "bader_charge_e": 1.25}, {"element": "Si", "height_ang": 1.15, "neighbours_ang": "1 Si at 2.390, 1 Si at 2.541, 1 Ti at 2.584, 1 Si at 2.678, 2 Ti at 2.738, 1 Ti at 2.777, 2 Si at 2.795", "bader_charge_e": -0.53}], "cell_ang": [[4.757, 0.0, 0.0], [2.358, 4.132, 0.0], [0.011, -2.066, 21.558]], "atoms_ang": ["Ti 5.936 2.066 0.979", "Si 3.580 3.461 0.982", "Si 3.535 0.671 0.984", "Ti 3.558 2.066 3.117", "Si 1.156 0.671 3.104", "Si 5.959 3.461 3.111", "Ti 2.379 0.000 5.253", "Si 4.780 1.395 5.245", "Si 2.335 2.737 5.271", "Ti 4.757 0.000 7.458", "Si 4.713 2.737 7.267", "Si 2.402 1.395 7.427", "Ti 4.747 2.066 9.674", "Si 4.791 -0.671 9.865", "Si 2.345 0.671 9.704", "Ti 2.368 2.066 11.879", "Si 4.724 0.671 11.886", "Si 2.412 -0.671 11.861", "Ti 1.189 0.000 14.015", "Si 3.591 1.395 14.028", "Si 5.903 2.737 14.020", "Ti 3.568 0.000 16.152", "Si 1.166 -1.395 16.149", "Si 5.970 1.395 16.147", "Ti 4.747 2.066 18.279", "Si 4.791 -0.671 18.280", "Si 2.345 0.671 18.280", "Ti 2.368 2.066 20.410", "Si 4.724 0.671 20.409", "Si 2.412 -0.671 20.409"]}}, "free_path": {"highest_energy_mJ_per_m2": {"r2SCAN": 1318, "PBEsol": 1293, "RPBE": 1188, "LDA": 1327}, "agreement": "The methods agree on the sign. They span 139, or 11% of their mean size.", "its_share_of_the_vector": 0.25, "curve_r2SCAN": {"share_of_the_vector": [0.062, 0.125, 0.188, 0.25, 0.312, 0.375, 0.438, 0.5, 0.562, 0.625, 0.688, 0.75, 0.812, 0.875, 0.938], "energy_mJ_per_m2": [207, 708, 1162, 1318, 1192, 822, 410, 230, 410, 822, 1192, 1318, 1162, 708, 207], "restoring_stress_GPa": [13.32, 18.08, 10.65, 0.41, -8.96, -14.87, -11.29, 0.0, 11.3, 14.87, 8.94, -0.41, -10.67, -18.08, -13.32], "expansion_along_the_normal_ang": [0.02, 0.07, 0.13, 0.16, 0.16, 0.13, 0.1, 0.09, 0.1, 0.13, 0.16, 0.16, 0.13, 0.07, 0.02], "move_to_the_side_ang": [0.17, 0.25, 0.31, 0.36, 0.37, 0.29, 0.17, 0.0, -0.17, -0.29, -0.37, -0.36, -0.3, -0.25, -0.17], "shortest_distance_across_the_plane_ang": ["Si–Si 2.43", "Si–Si 2.40", "Si–Si 2.41", "Si–Si 2.43", "Si–Si 2.43", "Si–Si 2.44", "Si–Si 2.48", "Si–Ti 2.55", "Si–Si 2.48", "Si–Si 2.44", "Si–Si 2.43", "Si–Si 2.43", "Si–Si 2.41", "Si–Si 2.40", "Si–Si 2.43"]}, "at_the_highest_point_r2SCAN": {"on_the_coarser_mesh_mJ_per_m2": 1308, "nearest_inequivalent_atoms": [{"element": "Si", "height_ang": -1.27, "neighbours_ang": "1 Si at 2.439, 1 Ti at 2.462, 1 Ti at 2.536, 1 Si at 2.638, 1 Ti at 2.740, 1 Ti at 2.749, 1 Si at 2.756, 1 Ti at 2.779, 1 Si at 2.851, 1 Si at 2.885", "bader_charge_e": -0.74}, {"element": "Si", "height_ang": -1.07, "neighbours_ang": "1 Si at 2.427, 1 Si at 2.575, 1 Ti at 2.626, 1 Si at 2.638, 1 Ti at 2.644, 1 Si at 2.756, 1 Ti at 2.787, 1 Ti at 2.826, 1 Si at 2.852, 1 Si at 2.885", "bader_charge_e": -0.54}, {"element": "Si", "height_ang": 1.04, "neighbours_ang": "1 Si at 2.427, 1 Si at 2.575, 1 Ti at 2.626, 1 Si at 2.638, 1 Ti at 2.644, 1 Si at 2.756, 1 Ti at 2.787, 1 Ti at 2.826, 1 Si at 2.851, 1 Si at 2.885", "bader_charge_e": -0.54}, {"element": "Ti", "height_ang": 1.07, "neighbours_ang": "1 Si at 2.536, 1 Si at 2.565, 1 Si at 2.608, 1 Si at 2.644, 1 Si at 2.740, 1 Si at 2.749, 1 Si at 2.779, 1 Si at 2.787, 1 Ti at 2.806, 1 Si at 2.826", "bader_charge_e": 1.22}, {"element": "Si", "height_ang": 1.24, "neighbours_ang": "1 Si at 2.439, 1 Ti at 2.462, 1 Ti at 2.537, 1 Si at 2.638, 1 Ti at 2.740, 1 Ti at 2.749, 1 Si at 2.756, 1 Ti at 2.779, 1 Si at 2.852, 1 Si at 2.885", "bader_charge_e": -0.74}, {"element": "Ti", "height_ang": 3.23, "neighbours_ang": "1 Si at 2.462, 2 Si at 2.570, 1 Si at 2.626, 1 Si at 2.713, 2 Si at 2.738, 1 Si at 2.753, 1 Si at 2.777, 1 Si at 2.788", "bader_charge_e": 1.24}], "cell_ang": [[4.757, 0.0, 0.0], [2.358, 4.132, 0.0], [0.011, -2.422, 21.466]], "atoms_ang": ["Ti 5.936 2.080 0.988", "Si 3.580 3.472 0.985", "Si 3.535 0.686 0.989", "Ti 3.558 2.083 3.118", "Si 1.156 0.672 3.107", "Si 5.959 3.480 3.120", "Ti 2.379 0.035 5.275", "Si 4.780 1.380 5.238", "Si 2.335 2.773 5.253", "Ti 4.757 -0.018 7.439", "Si 4.713 2.726 7.271", "Si 2.402 1.471 7.474", "Ti 4.747 1.755 9.614", "Si 4.791 -0.988 9.783", "Si 2.345 0.266 9.580", "Ti 2.368 1.702 11.778", "Si 4.724 0.358 11.815", "Si 2.412 -1.035 11.800", "Ti 1.189 -0.345 13.935", "Si 3.591 1.066 13.946", "Si 5.903 2.389 13.933", "Ti 3.568 -0.342 16.065", "Si 1.166 -1.734 16.068", "Si 5.970 1.052 16.064", "Ti 4.747 1.723 18.195", "Si 4.791 -1.012 18.196", "Si 2.345 0.328 18.195", "Ti 2.368 1.725 20.324", "Si 4.724 0.327 20.324", "Si 2.412 -1.013 20.324"]}}, "perfect_crystal_r2SCAN": {"space_group": "Fddd (70)", "unstrained_cell_to_which_the_indices_refer": {"a_ang": 8.228, "b_ang": 4.778, "c_ang": 8.523, "alpha": 90.0, "beta": 90.0, "gamma": 90.0}, "bulk_modulus_at_fixed_shape_and_sites_GPa": 151, "atoms": [{"element": "Ti", "neighbours_ang": "4 Si at 2.547, 4 Si at 2.738, 2 Si at 2.777", "bader_charge_e": 1.25}, {"element": "Si", "neighbours_ang": "2 Si at 2.519, 2 Ti at 2.547, 1 Si at 2.673, 2 Ti at 2.738, 1 Ti at 2.777, 2 Si at 2.790", "bader_charge_e": -0.62}]}, "run_times": ["r²SCAN relaxation of the perfect crystal, in the DFT code (6 atoms): 77 s on 8 vCPUs (AMD EPYC).", "a search of paths of slip on the learned potential PET-MAD (18 atoms): 30 s on 16 vCPUs (Intel Xeon).", "r²SCAN single points of the perfect crystal, in the DFT code (30 atoms): 247 s on 8 vCPUs (AMD EPYC).", "r²SCAN relaxations and single points along a slip, in the DFT code, 24 runs (30 atoms): 112 to 194 s each on 16 vCPUs (AMD EPYC).", "PBEsol search for the perfect crystal's volume, in the DFT code (6 atoms): 32 s on 8 vCPUs (AMD EPYC).", "PBEsol single points on r²SCAN's structures, in the DFT code (30 atoms): 131 s on 16 vCPUs (AMD EPYC).", "RPBE search for the perfect crystal's volume, in the DFT code (6 atoms): 28 s on 8 vCPUs (AMD EPYC).", "RPBE single points on r²SCAN's structures, in the DFT code (30 atoms): 135 s on 16 vCPUs (AMD EPYC).", "LDA search for the perfect crystal's volume, in the DFT code (6 atoms): 19 s on 8 vCPUs (AMD EPYC).", "LDA single points on r²SCAN's structures, in the DFT code (30 atoms): 132 s on 16 vCPUs (AMD EPYC)."]}